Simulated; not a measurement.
{"title": "Diffusion of I through NiSi, as an interstitial", "series": ["I in silicides, between the sites", "Light impurities in NiSi, between the sites"], "method": "Plane-wave PAW DFT in VASP 6.6.1, in a neutral periodic cell of the ideal crystal, of fixed size, with no spin–orbit coupling. The supercells have no spin, though PBEsol tested the guest's main structures for a moment. The learned potentials PET-MAD-S 1.6 and PET-OMat-S 1.0 proposed structures and shaped the optimiser's steps, and give none of the values. r²SCAN relaxed them with quicker settings: a coarse 2×2×2 k-mesh, a smearing of 0.2 eV, a cutoff of 400 eV, and softer PAW datasets, some with fewer semicore shells. Those also gave the guest's force constants, by central differences with the host held still. Its final energies are single points at 500 eV, with the recommended or harder datasets, on a 5×5×5 mesh in the coarse mesh's density (Harris's energy), extrapolated from a smearing of 0.1 eV to none. For those each structure was given any symmetry that it had within 0.1 Å, and stretched to those datasets' lattice, which was relaxed at 800 eV. r²SCAN+rVV10, PBEsol and RPBE gave single points at those structures on the coarse mesh, stretched to each one's own lattice (for r²SCAN+rVV10 only to first order, by the pressure), and take r²SCAN's correction for the mesh and its force constants. Each relaxed its own gases and elements.", "search": "Between them the potentials found 132 forms and tried 382 paths. r²SCAN's runs on those that could matter numbered 129 for single points, 5 for relaxations and 13 for searches for saddles. Each new saddle that converged was followed down to its ends. Twenty random cases were searched again, harder and from another seed but with the same potentials. They gave no path that was over 0.02 eV (1%) lower. The guest may push out a host atom that stays near, but the crystal has no other defect. In a real film, grain boundaries are often much faster than the lattice.", "definitions": "A migration barrier is the highest saddle of the lowest path found on which the guest can travel without end in those directions, over its lowest form. Directions are on the conventional cell's three axes. The diffusivity is a lone interstitial's, from harmonic transition-state theory for each hop found, summed over the crystal's network of them. It counts only the guest's own vibrations, and leaves out the host's, tunnelling, recrossing, expansion, melting and changes of phase. The theory fails where a barrier is under a few kT, and an error of 0.1 eV is 0.75 decades at 400 °C. The activation energy and D₀ are those of the tangent to ln D against 1/kT. The permeability is the interstitials' steady flux times a film's thickness, with 1 bar of each named gas on one side and no guest on the other. It assumes a dilute solution, surfaces in equilibrium with the gases, and that no compound of the guest forms, so under a reactive gas it's only a coefficient, to be scaled down to the guest's real activity. A relaxation volume is the defect's swelling of the crystal at a fixed shape: the rise in the cell's pressure times its volume, over the bulk modulus for an even scaling of the perfect crystal. A free crystal's can differ much where the crystal is anisotropic or its atoms shift under pressure, and a small one even in sign. The strain energy is roughly what the even swelling would release, and hasn't been taken off.", "known_errors": "We found no sound measurement for this sort of guest and host, so these values are unchecked. In tests, a still finer mesh moved barriers by up to 0.04 eV (3%) in eight cases, harder datasets at 600 eV by up to 0.01 eV (1%) in six, and a self-consistent density by as much in five. The fine mesh's own correction can be 0.2 eV (about 10%), so the path that the coarse one chose may not be quite the lowest. The cell's size wasn't tested. Relaxation volumes come from the coarse mesh, and were up to 12% off for five interstitials, and probably about 20% for copper's vacancy, though one doubtful test gave 50%. A hop that seemed to lie well under the highest had only one single point, which can miss its top.", "doubts": ["Some of these results are doubtful; see the notes after them."], "host": {"name": "NiSi", "structure": "MnP type", "space_group": "Pnma (62)", "r²SCAN lattice constants, Å": [5.109, 3.343, 5.572], "r²SCAN bulk modulus, under a uniform stretch with no relaxation, GPa": 191, "supercell": "96 sites, about 11 Å or more from their images", "formation energy, eV per atom": {"r²SCAN": -0.48, "r²SCAN+rVV10": -0.49, "PBEsol": -0.59, "RPBE": -0.47}, "r²SCAN mean Bader charges, e": {"Ni": -0.55, "Si": 0.55}}, "traps": "In r²SCAN, the Ni vacancy binds this guest by 2.21 eV. That vacancy isn't a plain one: with the guest a host atom takes another element's site. In r²SCAN, the Si vacancy binds this guest by 4.40 eV. With vacancies in equilibrium, r²SCAN has at most about 10^-20 of the guests as interstitials at 400 °C. So a measured diffusivity would be that much lower, unless the guest moves faster with vacancies, which wasn't calculated. Such traps lower the effective diffusivity, but not the steady permeation by interstitials.", "values": {"migration barrier along [0 1 0], eV": {"static": {"r²SCAN": 2.22, "r²SCAN+rVV10": 2.24, "PBEsol": 2.03, "RPBE": 1.87}, "with zero-point energies": {"r²SCAN": 2.21, "r²SCAN+rVV10": 2.22, "PBEsol": 2.02, "RPBE": 1.86}}, "migration barrier in all three dimensions, eV": {"static": {"r²SCAN": 2.4, "r²SCAN+rVV10": 2.47, "PBEsol": 2.34, "RPBE": 2.07}, "with zero-point energies": {"r²SCAN": 2.39, "r²SCAN+rVV10": 2.45, "PBEsol": 2.33, "RPBE": 2.05}}, "agreement": "r²SCAN, r²SCAN+rVV10, PBEsol and RPBE put the lowest static barrier from 1.87 to 2.24 eV, a spread of 17% of r²SCAN's value.", "diffusivity in the fastest direction": {"direction, in r²SCAN at 400 °C": "along [0 1 0]", "log₁₀ D, with D in m²/s": {"100 °C": {"r²SCAN": -36.8, "r²SCAN+rVV10": -37.0, "PBEsol": -34.1, "RPBE": -32.1}, "400 °C": {"r²SCAN": -23.4, "r²SCAN+rVV10": -23.5, "PBEsol": -22.0, "RPBE": -20.9}, "800 °C": {"r²SCAN": -17.3, "r²SCAN+rVV10": -17.3, "PBEsol": -16.3, "RPBE": -15.7}}, "activation energy at 400 °C, eV": {"r²SCAN": 2.22, "r²SCAN+rVV10": 2.23, "PBEsol": 2.02, "RPBE": 1.86}, "log₁₀ D₀ at 400 °C, with D₀ in m²/s": {"r²SCAN": -6.9, "r²SCAN+rVV10": -6.9, "PBEsol": -6.8, "RPBE": -6.9}}, "diffusivity in the slowest direction": {"direction, in r²SCAN at 400 °C": "along [0 0 1]", "log₁₀ D, with D in m²/s": {"100 °C": {"r²SCAN": -38.8, "r²SCAN+rVV10": -39.6, "PBEsol": -38.0, "RPBE": -34.3}, "400 °C": {"r²SCAN": -24.4, "r²SCAN+rVV10": -24.9, "PBEsol": -24.0, "RPBE": -22.0}, "800 °C": {"r²SCAN": -17.9, "r²SCAN+rVV10": -18.1, "PBEsol": -17.6, "RPBE": -16.4}}, "activation energy at 400 °C, eV": {"r²SCAN": 2.36, "r²SCAN+rVV10": 2.43, "PBEsol": 2.31, "RPBE": 2.03}, "log₁₀ D₀ at 400 °C, with D₀ in m²/s": {"r²SCAN": -6.7, "r²SCAN+rVV10": -6.7, "PBEsol": -6.7, "RPBE": -6.8}}, "log₁₀ of the permeability in the fastest direction, in atoms m⁻¹ s⁻¹": {"under I₂": {"100 °C": {"r²SCAN": -106.3, "r²SCAN+rVV10": -104.1, "PBEsol": -94.8, "RPBE": -96.7}, "400 °C": {"r²SCAN": -51.3, "r²SCAN+rVV10": -50.0, "PBEsol": -44.9, "RPBE": -46.0}, "800 °C": {"r²SCAN": -25.7, "r²SCAN+rVV10": -24.9, "PBEsol": -21.7, "RPBE": -22.4}}, "under HI and H₂": {"100 °C": {"r²SCAN": -108.0, "r²SCAN+rVV10": -105.6, "PBEsol": -96.6, "RPBE": -97.9}, "400 °C": {"r²SCAN": -52.4, "r²SCAN+rVV10": -51.1, "PBEsol": -46.1, "RPBE": -46.8}, "800 °C": {"r²SCAN": -26.6, "r²SCAN+rVV10": -25.8, "PBEsol": -22.6, "RPBE": -23.1}}}}, "the lowest form, in r²SCAN": {"form": "The guest is on a site of Si, 0.09 Å from its centre. An atom of Si (2.8 Å from the guest) stands on a site of Ni. An atom of Ni (3.6 Å from the guest) lies off the sites, or shares one.", "guest's nearest atoms' distances, Å": {"Ni": [2.4, 2.48, 2.5, 2.51, 2.51], "Si": [2.8, 2.86, 3.09]}, "guest's Bader charge, e": -0.08, "guest's Bader volume, Å³": 20.3, "quanta of the guest's vibrations, meV": [18, 19, 22], "relaxation volume, Å³": 32.2, "strain energy of the fixed cell, eV": 0.54, "atoms around the guest (x y z from it, Å)": "Ni 1.71 0.09 -1.69; Ni -0.99 0.12 -2.27; Ni 1.57 1.82 0.68; Ni 1.69 -1.71 0.70; Ni -1.08 1.83 1.35; Si -1.26 -1.75 1.79; Si -1.98 1.83 -0.94; Si -2.25 -1.58 -1.42; Si 2.54 0.08 1.92; Si 0.71 -1.64 -2.84; Si 0.21 -3.35 0.11; Si -2.72 0.21 2.01; Si -0.06 3.42 0.03; Si 0.66 1.75 2.86; Si 0.68 1.77 -2.85; Si 0.80 -1.67 2.88"}, "the highest saddle for travel along [0 1 0], in r²SCAN": {"on a hop in which": "an atom of Ni moves 1.5 Å and the guest moves 1.16 Å", "form": "The guest lies 0.72 Å from the nearest site, which is one of Si. Sites with no atom of their own within 0.7 Å: Si (0.7 Å from the guest), Ni (1.6 Å from the guest). An atom of Ni (2.4 Å from the guest) lies off the sites, or shares one. An atom of Si (2.6 Å from the guest) lies off the sites, or shares one.", "guest's nearest atoms' distances, Å": {"Ni": [2.34, 2.35, 2.73, 2.78, 2.78], "Si": [2.62, 2.64, 2.83, 3.02]}, "guest's Bader charge, e": -0.08, "guest's Bader volume, Å³": 19.6, "quanta of the guest's vibrations, meV": [14, 20, 23], "relaxation volume, Å³": 33.4, "strain energy of the fixed cell, eV": 0.58, "atoms around the guest (x y z from it, Å)": "Ni 1.95 1.23 -0.42; Ni -1.15 1.16 -1.69; Si 0.35 -2.30 1.22; Si -1.90 1.07 1.50; Ni -0.76 -2.43 -0.99; Ni 1.88 -0.72 1.91; Ni -0.70 -0.69 2.60; Si 0.22 2.81 0.27; Si 0.92 1.12 -2.65; Si -2.43 -0.74 -1.71; Ni 1.88 -2.41 -0.40; Si 2.76 -0.62 -1.60; Si -1.92 -2.36 1.33; Ni -0.68 -0.72 -3.20; Si 0.95 1.03 3.10; Ni -3.31 1.03 -0.37"}, "the highest saddle for travel in all three dimensions, in r²SCAN": {"on a hop in which": "an atom of Ni moves 2.0 Å and the guest moves 1.73 Å", "form": "The guest lies 0.92 Å from the nearest site, which is one of Ni. Sites with no atom of their own within 0.7 Å: Ni (0.9 Å from the guest), Si (1.6 Å from the guest), Ni (1.8 Å from the guest), Si (2.2 Å from the guest). An atom of Ni (2.4 Å from the guest) lies off the sites, or shares one. An atom of Si (2.6 Å from the guest) lies off the sites, or shares one. An atom of Si (2.8 Å from the guest) lies off the sites, or shares one. An atom of Ni (2.8 Å from the guest) lies off the sites, or shares one.", "guest's nearest atoms' distances, Å": {"Ni": [2.39, 2.81], "Si": [2.57, 2.63, 2.68, 2.77, 2.86]}, "guest's Bader charge, e": -0.34, "guest's Bader volume, Å³": 22.6, "quanta of the guest's vibrations, meV": [14, 16, 21], "relaxation volume, Å³": 39.4, "strain energy of the fixed cell, eV": 0.81, "atoms around the guest (x y z from it, Å)": "Ni -2.15 -0.91 0.51; Si -0.85 2.00 1.39; Si -0.39 0.03 -2.60; Si 1.78 1.85 -0.77; Si -0.68 -2.25 1.48; Ni 2.08 -1.58 1.03; Si 1.69 -2.07 -1.02; Si 2.30 0.19 2.25; Ni 3.32 0.15 -0.17; Ni -1.78 1.83 -2.31; Ni -1.82 -1.79 -2.32; Ni 0.84 1.84 2.83"}, "path": {"about": "These hops can be repeated without end, with any steps between forms that differ by under 0.35 Å, which are taken to have no barrier and aren't listed. Energies here are r²SCAN's with the quicker settings, which can be 0.1 eV or more off, over form A, which is the lowest. A form with no energy wasn't fully relaxed in DFT, and its shape may be a learned potential's.", "forms": {"A": {"energy, eV": 0.0, "form": "The guest is on a site of Si, 0.09 Å from its centre. An atom of Si (2.8 Å from the guest) stands on a site of Ni. An atom of Ni (3.6 Å from the guest) lies off the sites, or shares one.", "guest's nearest atoms' distances, Å": {"Ni": [2.4, 2.48, 2.5, 2.51, 2.51], "Si": [2.8, 2.86, 3.09]}}, "B": {"energy, eV": null, "form": "The guest is on a site of Si, 0.09 Å from its centre. An atom of Si (4.1 Å from the guest) lies off the sites, or shares one.", "guest's nearest atoms' distances, Å": {"Ni": [2.41, 2.48, 2.48, 2.51, 2.51, 2.51], "Si": [2.89, 2.9, 3.12]}}, "C": {"energy, eV": null, "form": "The guest is on a site of Si, 0.11 Å from its centre. Site with no atom of its own within 0.7 Å: Si (2.5 Å from the guest). An atom of Si (3.3 Å from the guest) lies off the sites, or shares one. An atom of Si (3.5 Å from the guest) lies off the sites, or shares one.", "guest's nearest atoms' distances, Å": {"Ni": [2.43, 2.49, 2.5, 2.5, 2.51, 2.58], "Si": [2.86]}}, "D": {"energy, eV": 0.11, "form": "The guest is on a site of Si, 0.26 Å from its centre. An atom of Si (2.7 Å from the guest) stands on a site of Ni. An atom of Ni (3.7 Å from the guest) lies off the sites, or shares one.", "guest's nearest atoms' distances, Å": {"Ni": [2.42, 2.42, 2.44, 2.5, 2.5], "Si": [2.72, 2.94, 3.0, 3.0]}}, "E": {"energy, eV": null, "form": "The guest is on a site of Si, 0.12 Å from its centre. An atom of Si (3.8 Å from the guest) lies off the sites, or shares one.", "guest's nearest atoms' distances, Å": {"Ni": [2.42, 2.48, 2.49, 2.5, 2.52, 2.53], "Si": [2.87, 2.92, 3.14]}}, "F": {"energy, eV": null, "form": "The guest is on a site of Si, 0.47 Å from its centre. An atom of Si (2.6 Å from the guest) lies off the sites, or shares one.", "guest's nearest atoms' distances, Å": {"Ni": [2.36, 2.37, 2.61, 2.63, 2.71, 2.75], "Si": [2.56, 2.74, 2.98, 3.04]}}, "G": {"energy, eV": null, "form": "The guest lies 0.85 Å from the nearest site, which is one of Ni. Sites with no atom of their own within 0.7 Å: Ni (0.9 Å from the guest), Si (1.5 Å from the guest). An atom of Ni (2.5 Å from the guest) lies off the sites, or shares one. An atom of Si (3.0 Å from the guest) lies off the sites, or shares one.", "guest's nearest atoms' distances, Å": {"Ni": [2.42, 2.49, 2.94], "Si": [2.58, 2.6, 2.78, 2.93, 2.97]}}, "H": {"energy, eV": null, "form": "The guest is on a site of Ni, 0.64 Å from its centre. Site with no atom of its own within 0.7 Å: Si (1.9 Å from the guest). An atom of Ni (2.5 Å from the guest) lies off the sites, or shares one. An atom of Si (2.8 Å from the guest) lies off the sites, or shares one.", "guest's nearest atoms' distances, Å": {"Ni": [2.35, 2.46, 2.98, 2.98], "Si": [2.52, 2.53, 2.84, 2.95]}}}, "hops": [{"from": "A", "to": "B", "top, eV": null, "note": "No saddle was shown to join these forms. The path is a learned potential's or a straight one, which DFT checked only by single points."}, {"from": "B", "to": "C", "top, eV": null, "note": "No saddle was shown to join these forms. The path is a learned potential's or a straight one, which DFT checked only by single points."}, {"from": "C", "to": "D", "top, eV": null, "note": "No saddle was shown to join these forms. The path is a learned potential's or a straight one, which DFT checked only by single points."}, {"from": "D", "to": "C", "top, eV": null, "note": "No saddle was shown to join these forms. The path is a learned potential's or a straight one, which DFT checked only by single points."}, {"from": "C", "to": "E", "top, eV": null, "note": "No saddle was shown to join these forms. The path is a learned potential's or a straight one, which DFT checked only by single points."}, {"from": "E", "to": "F", "in which": "an atom of Si moves 1.78 Å and an atom of Si moves 1.69 Å", "top, eV": 1.93}, {"from": "F", "to": "G", "in which": "an atom of Ni moves 1.5 Å and the guest moves 1.16 Å", "top, eV": 2.26}, {"from": "G", "to": "H", "top, eV": null, "note": "No saddle was shown to join these forms. The path is a learned potential's or a straight one, which DFT checked only by single points."}, {"from": "H", "to": "G", "top, eV": null, "note": "No saddle was shown to join these forms. The path is a learned potential's or a straight one, which DFT checked only by single points."}, {"from": "G", "to": "F", "in which": "an atom of Ni moves 1.5 Å and the guest moves 1.16 Å", "top, eV": 2.26}, {"from": "F", "to": "E", "in which": "an atom of Si moves 1.78 Å and an atom of Si moves 1.69 Å", "top, eV": 1.93}, {"from": "E", "to": "C", "top, eV": null, "note": "No saddle was shown to join these forms. The path is a learned potential's or a straight one, which DFT checked only by single points."}, {"from": "C", "to": "B", "top, eV": null, "note": "No saddle was shown to join these forms. The path is a learned potential's or a straight one, which DFT checked only by single points."}, {"from": "B", "to": "A", "top, eV": null, "note": "No saddle was shown to join these forms. The path is a learned potential's or a straight one, which DFT checked only by single points."}]}, "notes_on_the_results": {"doubts": ["In the lowest interstitial at least one of the host's atoms has left its own site, which may take a high barrier. The values assume that such an atom stays near, though it may go off altogether and leave the guest with a vacancy.", "The fixed cell holds 0.54 eV of strain with the lowest interstitial, and in a larger one its energy would probably be lower by half of that or more.", "The fixed cell holds 0.58 eV of strain with the highest saddle, and in a larger one its energy would probably be lower by half of that or more.", "The fixed cell holds 0.81 eV of strain with the highest saddle of a further direction, and in a larger one its energy would probably be lower by half of that or more.", "At a limiting saddle it's mostly the host's atoms that move, so its prefactor assumes a quantum of 20 meV for them."]}, "run_times": ["a perfect crystal, relaxed in r²SCAN in VASP, 4 runs (1 to 8 atoms): 64 to 976 s each on 32 vCPUs (AMD EPYC, Intel Xeon).", "a perfect crystal, relaxed in PBEsol in VASP, 3 runs (1 to 8 atoms): 35 to 882 s each on 32 vCPUs (AMD EPYC, Intel Xeon).", "a perfect crystal, relaxed in RPBE in VASP, 3 runs (1 to 8 atoms): 33 to 1,000 s each on 32 vCPUs (AMD EPYC, Intel Xeon).", "a perfect crystal, relaxed in r²SCAN+rVV10 in VASP, 3 runs (1 to 8 atoms): 77 to 1,468 s each on 32 vCPUs (AMD EPYC, Intel Xeon).", "a reference gas, relaxed in r²SCAN in VASP, with its vibrations, 3 runs (2 atoms): 191 to 381 s each on 16 vCPUs (AMD EPYC, Intel Xeon).", "a reference gas, relaxed in PBEsol in VASP, with its vibrations, 3 runs (2 atoms): 65 to 195 s each on 16 vCPUs (AMD EPYC).", "a reference gas, relaxed in RPBE in VASP, with its vibrations, 3 runs (2 atoms): 65 to 102 s each on 16 vCPUs (AMD EPYC).", "a reference gas, relaxed in r²SCAN+rVV10 in VASP, with its vibrations, 3 runs (2 atoms): 435 to 550 s each on 16 vCPUs (AMD EPYC, Intel Xeon).", "single points in r²SCAN and r²SCAN+rVV10 in VASP, with Bader charges by critic2, and r²SCAN's levels on the fine mesh, 9 runs (96 to 97 atoms): 2,470 to 6,266 s each on 32 vCPUs (AMD EPYC, Intel Xeon).", "a PBEsol single point in VASP, on the coarse mesh, 9 runs (96 to 97 atoms): 395 to 589 s each on 16 vCPUs (AMD EPYC, Intel Xeon).", "a RPBE single point in VASP, on the coarse mesh, 9 runs (96 to 97 atoms): 509 to 881 s each on 16 vCPUs (AMD EPYC, Intel Xeon).", "a search for forms and paths with the learned potential PET-MAD-S 1.6, which only proposes structures (97 atoms): 2,310 s on 8 vCPUs (AMD EPYC).", "a search for forms and paths with the learned potential PET-OMat-S 1.0, which only proposes structures (97 atoms): 2,369 s on 8 vCPUs (AMD EPYC).", "the choice of the next runs, with any further paths from the learned potential PET-MAD-S 1.6, 21 runs: 3 to 42 s each on 4 vCPUs (AMD EPYC, Intel Xeon).", "a r²SCAN single point in VASP, to screen a proposed structure, 129 runs (97 atoms): 461 to 1,767 s each on 16 vCPUs (AMD EPYC, Intel Xeon).", "a r²SCAN relaxation in VASP, with the guest's force constants, 5 runs (97 atoms): 1,653 to 2,456 s each on 32 vCPUs (AMD EPYC).", "a r²SCAN search for a saddle in VASP, with the guest's force constants and a descent to its ends, 13 runs (97 atoms): 3,116 to 9,824 s each on 32 vCPUs (AMD EPYC, Intel Xeon).", "PBEsol single points in VASP, with and without spin, 2 runs (97 atoms): 1,514 to 1,917 s each on 16 vCPUs (AMD EPYC)."]}